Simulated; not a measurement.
{"material": "P-3m1 Ta₂C(0001) on Fddd RuGa₂(001)", "family": "metals on semiconductors and insulators", "design": {"substrate": "RuGa2", "film": "Ta2C", "fit": 1}, "method": "One abrupt interface between two stoichiometric slabs in vacuum, at 0 K, with the film strained to the substrate. Indices are on the axes of each space group's standard setting. Each crystal was relaxed beforehand in r²SCAN+rVV10 in VASP. The learned potential PET-MAD ranked its faces and endings, and with D3 chose the arrangement, and but for magnetic metals and some other magnets set the film's thinning and inner displacements and each slab's far face, which DFT holds as they are. r²SCAN+rVV10 in our DFT code (PAW, 480 eV, dipole correction) relaxed up to 6 Å on each side of the interface, and the same atoms of each slab alone, for up to three pairs of endings. The values are those of the pair with the highest work of separation less the cost of its two cuts, which is the potential's less what the bare slabs gain in DFT. Band edges are those of the unstrained bulk crystals in HSE06, plus any spin–orbit shift from r²SCAN in VASP, lined up by the atoms' potentials in each slab's middle, and followed to the interface along any field there.", "check_against_measurements": {"summary": "The barriers were compared with published measurements on 249 pairs, whatever face was measured and with a pair's two barriers related by its measured gap, and were 0.45 eV off for electrons and 0.53 for holes (root mean square), with the largest misses on wide gaps. Their differences between two substrates under one metal beat predicting none, though for electrons only narrowly without the gaps of over 5 eV, but those between two metals on one substrate didn't: they were 0.44 eV off against 0.38, though 70% of those measured at 0.2 eV or more had the right sign. The works were compared with those of 62 pairs, mostly from liquid drops on ceramics or glass and then raised by 28% (the median by which the solid metals' calculated surface energies exceed their liquids' measured surface tensions), and were 0.76 J/m² too high on average, most of all on nitrides, SiC and diamond, and their differences were worse than predicting none (1.04 against 0.54 J/m²). The dipole is unchecked. Where two metals' barriers were calculated to differ by 0.65 eV or more, the measured difference was typically a third of that, so a ranking of metals is the calculation's, and may not hold in real contacts. The 25 electron barriers that were calculated at 0.6 eV or less, with 1.5 eV or more for holes, were 0.5 eV too low on average. About a fifth of the library was added after this comparison: most of its magnets, ordered alloys and semimetals, every crystal of over 24 atoms, and those with Pr, Nd or a noble gas. Eleven electron barriers with those metals, seven of them Cr's, were then 0.77 eV off, or 0.43 without Cr on BN, which was 2.2 eV too low. Three more were stopped unfinished.", "properties": {"electron barrier": {"bar": "missed, with an error in a change of substrate of 0.63 eV, against a bar of 0.40 and 1.31 for predicting no change", "least_change_taken_as_resolved": "0.65 eV"}, "hole barrier": {"bar": "missed, with an error in a change of substrate of 0.80 eV, against a bar of 0.40 and 1.71 for predicting no change", "least_change_taken_as_resolved": "0.8 eV"}}, "failed": {"a barrier's change between two metals on one substrate": "an error of 0.44 eV, against a bar of 0.40 and 0.38 for predicting no change", "work of separation": "an error in a change of 1.04 J/m², against a bar of 0.45 and 0.54 for predicting no change"}}, "known_limit": "Against measurements of liquid metals on crystals with a gap, this method's works of separation did worse than predicting no change. They are those of ideal, clean faces, and can be many times the measured ones, above all on diamond, SiC and nitrides.", "warnings": ["Nothing tests how far the two crystals would react in time, or whether this interface could be grown. Other faces, endings or oxygen contents can give very different values."], "caution": "Some of these results are doubtful; see the notes after them.", "substrate": {"formula": "RuGa2", "space_group": "Fddd", "lattice_lengths_A": [4.714, 8.158, 8.668], "face": "(001)", "cells_in_the_ending": 1, "outer_planes_before_relaxing": "RuGa₂, RuGa₂ at 2.2 Å", "on_the_relaxed_bare_face": "each element's outermost atom lies at a depth of 0.0 Å for Ga and 0.2 Å for Ru", "hse06_gap_eV": 0.59, "r2scan_rvv10_gap_without_spin_orbit_coupling_eV": 0.28, "spin_orbit_coupling_included": true, "bare_ionisation_energy_eV": 4.28, "bare_electron_affinity_eV": 3.69}, "film": {"formula": "Ta2C", "space_group": "P-3m1", "lattice_lengths_A": [3.103, 3.103, 4.935], "face": "(0001)", "cells_in_the_ending": 1, "outer_planes_before_relaxing": "Ta, C at 1.3 Å, Ta at 2.5 Å", "on_the_relaxed_bare_face": "each element's outermost atom lies at a depth of 0.0 Å for Ta and 1.2 Å for C", "note": "The lattice lengths are the unstrained crystal's, and the bare levels the strained film's.", "bare_work_function_eV": 5.05}, "fit": "7 cells of Ta₂C(0001) on 3 of RuGa₂(001), with [5-4-10] along [010], in 57.7 Å² and 162 atoms; the film is strained by −0.5% and −0.6% in the plane and +0.5% along its normal", "values": {"electron_barrier_eV": 0.67, "hole_barrier_eV": -0.08, "work_of_separation_J_per_m2": 4.77, "shortest_distance_across_A": 2.57, "interface_dipole_eV": 0.69}, "standard_errors": {"electron_barrier_eV": 0.08, "hole_barrier_eV": 0.08, "interface_dipole_eV": 0.08}, "definitions": {"electron_barrier_eV": "The substrate's conduction edge less the Fermi level.", "hole_barrier_eV": "The Fermi level less the substrate's valence edge.", "work_of_separation_J_per_m2": "The energy to part the interface into two relaxed slabs, with the film still strained.", "shortest_distance_across_A": "The shortest distance between an atom of the substrate and one of the film.", "interface_dipole_eV": "How far joining raises the film's levels against the substrate's, from where a common vacuum level puts them.", "standard_errors": "Rough allowances for tied endings, a field in a slab, charge in r²SCAN's bands or a semimetal's gap on the k-mesh. They aren't statistical, and leave out the method's own error."}, "search": ["the learned potential PET-MAD, with D3's dispersion, relaxed 32 placings, and has a work of separation of 4.94 J/m² for this one", "RuGa₂ ends, before relaxing and in one cell of its face, in RuGa₂, RuGa₂ at 2.2 Å", "Ta₂C ends, before relaxing and in one cell of its face, in Ta, C at 1.3 Å, Ta at 2.5 Å"], "other_endings": [], "bonding": "shortest distance across 2.57 Å (Ta–Ga, the film's atom first); contacts within 1.17 times their covalent radii and 0.7 Å of both atoms' shortest: Ta–Ga 22.5 per nm² at 2.57–3.03 Å, Ta–Ru 10.4 per nm² at 2.60–3.09 Å", "structure": {"cell_A": [[7.063, 4.082, 0.0], [-7.07, 4.082, 0.0], [0.0, 0.0, 50.4]], "symbols": "Ru Ga Ga Ru Ga Ga Ru Ga Ga Ru Ga Ga Ru Ga Ga Ru Ga Ga Ru Ga Ga Ru Ga Ga Ru Ga Ga Ru Ga Ga Ru Ga Ga Ru Ga Ga Ru Ga Ga Ru Ga Ga Ru Ga Ga Ru Ga Ga Ru Ga Ga Ru Ga Ga Ru Ga Ga Ru Ga Ga Ru Ga Ga Ru Ga Ga Ru Ga Ga Ru Ga Ga Ru Ga Ga Ru Ga Ga Ru Ga Ga Ru Ga Ga Ru Ga Ga Ru Ga Ga Ru Ga Ga Ru Ga Ga Ru Ga Ga Ta C Ta Ta C Ta Ta C Ta Ta C Ta Ta C Ta Ta C Ta Ta C Ta Ta C Ta Ta C Ta Ta C Ta Ta C Ta Ta C Ta Ta C Ta Ta C Ta Ta C Ta Ta C Ta Ta C Ta Ta C Ta Ta C Ta Ta C Ta Ta C Ta", "substrate_atoms": 99, "positions_from_the_learned_potential_A": [[-1.19, 6.12, 7.15], [1.21, 4.74, 6.93], [1.13, 7.5, 6.93], [-2.36, 4.08, 9.28], [-0.01, 5.42, 9.2], [-4.72, 2.75, 9.2], [-0.0, 4.08, 11.42], [0.02, 6.8, 11.39], [2.33, 5.44, 11.39], [1.17, 6.12, 13.56], [-3.55, 3.39, 13.56], [-1.16, 4.77, 13.56], [-1.18, 6.12, 15.72], [1.19, 4.77, 15.72], [1.15, 7.47, 15.72], [-2.36, 4.08, 17.89], [-0.02, 5.43, 17.89], [-4.7, 2.73, 17.89], [-0.0, 4.08, 20.06], [0.01, 6.81, 20.06], [2.33, 5.43, 20.06], [1.17, 6.12, 22.23], [-3.55, 3.39, 22.23], [-1.16, 4.77, 22.23], [-1.19, 6.11, 24.37], [1.25, 4.76, 24.36], [1.15, 7.47, 24.37], [-2.36, 4.07, 26.58], [-0.02, 5.32, 26.44], [-4.7, 2.76, 26.54], [0.13, 4.15, 28.7], [0.05, 6.77, 28.43], [2.44, 5.53, 28.75], [1.17, 2.04, 7.15], [-3.5, 4.74, 6.93], [3.49, 3.42, 6.93], [-0.01, 8.16, 9.28], [-4.72, 5.42, 9.2], [4.7, 2.75, 9.2], [-4.72, 4.08, 11.42], [2.38, 2.72, 11.39], [-2.38, 5.44, 11.39], [3.53, 2.04, 13.56], [5.87, 3.39, 13.56], [1.19, 0.69, 13.56], [1.18, 2.04, 15.72], [-3.52, 4.77, 15.72], [3.51, 3.39, 15.72], [0.0, 0.0, 17.89], [2.34, 1.35, 17.89], [4.73, 2.73, 17.89], [-4.71, 4.08, 20.06], [2.37, 2.73, 20.06], [-2.38, 5.43, 20.06], [3.53, 2.04, 22.23], [5.87, 3.39, 22.23], [1.19, 0.69, 22.23], [1.18, 2.05, 24.37], [-3.52, 4.76, 24.39], [3.52, 3.38, 24.39], [-0.03, 0.04, 26.47], [2.34, 1.4, 26.56], [-2.33, 6.76, 26.53], [-4.8, 4.13, 28.67], [2.35, 2.76, 28.83], [-2.23, 5.35, 28.79], [3.52, 6.12, 7.15], [5.92, 4.74, 6.93], [-1.22, 3.42, 6.93], [2.35, 4.08, 9.28], [4.7, 5.42, 9.2], [-0.01, 2.75, 9.2], [4.71, 4.08, 11.42], [-2.34, 2.72, 11.39], [-0.02, 1.36, 11.39], [-1.18, 2.04, 13.56], [1.16, 3.39, 13.56], [3.55, 4.77, 13.56], [-3.53, 2.04, 15.72], [-1.16, 0.69, 15.72], [-1.2, 3.39, 15.72], [2.35, 4.08, 17.89], [4.69, 5.43, 17.89], [0.02, 2.73, 17.89], [4.71, 4.08, 20.06], [-2.34, 2.73, 20.06], [-0.02, 1.35, 20.06], [-1.18, 2.04, 22.23], [1.16, 3.39, 22.23], [3.55, 4.77, 22.23], [-3.53, 2.05, 24.39], [-1.19, 0.71, 24.37], [-1.18, 3.39, 24.41], [2.39, 4.08, 26.56], [4.67, 5.44, 26.6], [0.04, 2.68, 26.61], [4.72, 3.96, 28.69], [-2.33, 2.78, 28.86], [-0.12, 1.18, 28.8], [-2.36, 2.78, 43.47], [-2.7, 4.53, 42.2], [-4.04, 3.36, 40.94], [-2.36, 2.78, 38.52], [-2.7, 4.52, 37.26], [-4.04, 3.36, 36.0], [-2.36, 2.77, 33.58], [-2.72, 4.53, 32.32], [-4.03, 3.32, 31.07], [-0.34, 0.45, 43.47], [-0.68, 2.2, 42.2], [5.04, 5.11, 40.94], [-0.34, 0.44, 38.52], [-0.68, 2.19, 37.26], [5.04, 5.11, 36.0], [-0.33, 0.44, 33.57], [-0.66, 2.19, 32.32], [5.05, 5.12, 31.06], [3.7, 3.95, 43.47], [3.36, 5.7, 42.2], [2.01, 4.53, 40.94], [3.7, 3.94, 38.52], [3.36, 5.69, 37.26], [2.01, 4.52, 36.0], [3.71, 3.94, 33.59], [3.35, 5.66, 32.32], [1.99, 4.46, 31.12], [1.68, 6.28, 43.47], [-5.72, 3.95, 42.2], [-0.01, 6.86, 40.94], [1.67, 6.27, 38.52], [-5.73, 3.94, 37.26], [-0.01, 6.86, 36.0], [1.67, 6.26, 33.58], [-5.73, 3.92, 32.3], [-0.01, 6.86, 31.01], [-1.35, 5.69, 43.47], [5.38, 3.36, 42.2], [-3.04, 6.28, 40.94], [-1.35, 5.69, 38.52], [5.38, 3.36, 37.26], [-3.04, 6.27, 36.0], [-1.36, 5.69, 33.57], [5.39, 3.36, 32.3], [-3.08, 6.3, 31.09], [-4.38, 5.11, 43.47], [2.35, 2.78, 42.2], [1.01, 1.61, 40.94], [-4.38, 5.11, 38.52], [2.35, 2.77, 37.26], [1.01, 1.61, 36.0], [-4.39, 5.09, 33.58], [2.35, 2.77, 32.4], [1.06, 1.63, 31.1], [0.67, 3.36, 43.47], [0.33, 5.11, 42.2], [-1.01, 3.95, 40.94], [0.67, 3.36, 38.52], [0.33, 5.11, 37.26], [-1.02, 3.94, 36.0], [0.66, 3.36, 33.59], [0.32, 5.12, 32.31], [-1.03, 3.94, 31.08]], "relaxed_positions_A": [[-1.19, 6.12, 7.15], [1.21, 4.74, 6.93], [1.13, 7.5, 6.93], [-2.36, 4.08, 9.28], [-0.01, 5.42, 9.2], [-4.72, 2.75, 9.2], [-0.0, 4.08, 11.42], [0.02, 6.8, 11.39], [2.33, 5.44, 11.39], [1.17, 6.12, 13.56], [-3.55, 3.39, 13.56], [-1.16, 4.77, 13.56], [-1.18, 6.12, 15.72], [1.19, 4.77, 15.72], [1.15, 7.47, 15.72], [-2.36, 4.08, 17.89], [-0.02, 5.43, 17.89], [-4.7, 2.73, 17.89], [-0.0, 4.08, 20.06], [0.01, 6.81, 20.06], [2.33, 5.43, 20.06], [1.17, 6.12, 22.23], [-3.55, 3.39, 22.23], [-1.16, 4.77, 22.23], [-1.2, 6.12, 24.38], [1.24, 4.76, 24.37], [1.14, 7.47, 24.39], [-2.37, 4.06, 26.6], [-0.02, 5.31, 26.46], [-4.71, 2.75, 26.58], [0.12, 4.13, 28.74], [0.04, 6.78, 28.45], [2.39, 5.53, 28.79], [1.17, 2.04, 7.15], [-3.5, 4.74, 6.93], [3.49, 3.42, 6.93], [-0.01, 8.16, 9.28], [-4.72, 5.42, 9.2], [4.7, 2.75, 9.2], [-4.72, 4.08, 11.42], [2.38, 2.72, 11.39], [-2.38, 5.44, 11.39], [3.53, 2.04, 13.56], [5.87, 3.39, 13.56], [1.19, 0.69, 13.56], [1.18, 2.04, 15.72], [-3.52, 4.77, 15.72], [3.51, 3.39, 15.72], [0.0, 0.0, 17.89], [2.34, 1.35, 17.89], [4.73, 2.73, 17.89], [-4.71, 4.08, 20.06], [2.37, 2.73, 20.06], [-2.38, 5.43, 20.06], [3.53, 2.04, 22.23], [5.87, 3.39, 22.23], [1.19, 0.69, 22.23], [1.17, 2.05, 24.4], [-3.53, 4.76, 24.4], [3.52, 3.38, 24.4], [-0.04, 0.06, 26.49], [2.34, 1.39, 26.58], [-2.34, 6.76, 26.57], [-4.83, 4.15, 28.76], [2.34, 2.75, 28.85], [-2.22, 5.35, 28.82], [3.52, 6.12, 7.15], [5.92, 4.74, 6.93], [-1.22, 3.42, 6.93], [2.35, 4.08, 9.28], [4.7, 5.42, 9.2], [-0.01, 2.75, 9.2], [4.71, 4.08, 11.42], [-2.34, 2.72, 11.39], [-0.02, 1.36, 11.39], [-1.18, 2.04, 13.56], [1.16, 3.39, 13.56], [3.55, 4.77, 13.56], [-3.53, 2.04, 15.72], [-1.16, 0.69, 15.72], [-1.2, 3.39, 15.72], [2.35, 4.08, 17.89], [4.69, 5.43, 17.89], [0.02, 2.73, 17.89], [4.71, 4.08, 20.06], [-2.34, 2.73, 20.06], [-0.02, 1.35, 20.06], [-1.18, 2.04, 22.23], [1.16, 3.39, 22.23], [3.55, 4.77, 22.23], [-3.54, 2.05, 24.41], [-1.2, 0.71, 24.38], [-1.19, 3.39, 24.41], [2.38, 4.08, 26.58], [4.66, 5.44, 26.62], [0.02, 2.67, 26.63], [4.66, 3.97, 28.76], [-2.33, 2.77, 28.87], [-0.15, 1.18, 28.83], [-2.32, 2.77, 43.52], [-2.66, 4.52, 42.24], [-4.0, 3.35, 40.98], [-2.32, 2.76, 38.57], [-2.66, 4.51, 37.31], [-4.0, 3.34, 36.05], [-2.33, 2.77, 33.61], [-2.69, 4.51, 32.36], [-4.0, 3.31, 31.09], [-0.3, 0.43, 43.52], [-0.63, 2.18, 42.24], [5.08, 5.1, 40.98], [-0.3, 0.43, 38.57], [-0.64, 2.18, 37.31], [5.08, 5.09, 36.05], [-0.3, 0.43, 33.59], [-0.63, 2.19, 32.36], [5.12, 5.11, 31.1], [3.74, 3.93, 43.52], [3.4, 5.68, 42.24], [2.05, 4.52, 40.98], [3.74, 3.93, 38.57], [3.4, 5.68, 37.31], [2.05, 4.51, 36.05], [3.75, 3.93, 33.61], [3.4, 5.65, 32.35], [2.03, 4.45, 31.15], [1.72, 6.26, 43.52], [-5.68, 3.93, 42.24], [0.03, 6.85, 40.98], [1.72, 6.26, 38.57], [-5.68, 3.93, 37.31], [0.03, 6.84, 36.05], [1.71, 6.26, 33.59], [-5.7, 3.91, 32.34], [0.02, 6.87, 31.01], [-1.31, 5.68, 43.52], [5.42, 3.35, 42.24], [-2.99, 6.26, 40.98], [-1.31, 5.68, 38.57], [5.42, 3.34, 37.31], [-3.0, 6.26, 36.05], [-1.31, 5.69, 33.59], [5.42, 3.34, 32.34], [-3.05, 6.28, 31.12], [-4.34, 5.1, 43.52], [2.39, 2.77, 42.24], [1.05, 1.6, 40.98], [-4.34, 5.09, 38.57], [2.39, 2.76, 37.31], [1.05, 1.6, 36.05], [-4.35, 5.08, 33.61], [2.39, 2.76, 32.42], [1.08, 1.61, 31.11], [0.71, 3.35, 43.52], [0.37, 5.1, 42.24], [-0.97, 3.93, 40.98], [0.71, 3.34, 38.57], [0.37, 5.09, 37.31], [-0.97, 3.93, 36.05], [0.69, 3.35, 33.61], [0.36, 5.12, 32.33], [-1.0, 3.95, 31.1]], "largest_force_eV_per_A": 0.066}, "notes_on_the_results": {"warnings": ["The slab of RuGa₂ carries a field, by which its levels are put 0.19 eV lower at the interface than in its middle. The values are less sure for that.", "Alone, the slab of RuGa₂ has states deep in its gap, as a face that isn't fully reconstructed does. Its bare levels, the dipole and the work may therefore be far from a real surface's, and so may the line-up where the crystals hardly bond.", "A negative barrier's size isn't reliable, since the edges were corrected after the charge had settled, and the k-mesh misses the band's extremum. It means that there is little or no barrier, and that the other is about the gap."]}, "run_times": ["structure search with the learned potential PET-MAD and D3 (162 atoms): 251 s on 16 vCPUs (AMD EPYC).", "r²SCAN+rVV10 potentials and edges of a bulk crystal in our DFT code (6 atoms): 5 s on 16 vCPUs (AMD EPYC).", "HSE06 band edges of a bulk crystal in our DFT code (6 atoms): 21 s on 16 vCPUs (AMD EPYC).", "r²SCAN+rVV10 relaxation of a slab in our DFT code, 3 runs (63 to 162 atoms): 160 to 392 s each on 16 vCPUs (Intel Xeon).", "r²SCAN+rVV10 single point of a slab in our DFT code, 2 runs (99 to 162 atoms): 224 to 421 s each on 60 vCPUs (AMD EPYC, Intel Xeon).", "r²SCAN+rVV10 single point of a slab in our DFT code (63 atoms): 162 s on 16 vCPUs (Intel Xeon)."]}